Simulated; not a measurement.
{"material": "amorphous Al₅₇Si₄₃ oxynitride with 12% N", "family": "silicate, aluminate and oxynitride glasses", "design": {"Al": 57, "Mg": 0, "Sr": 0, "La": 0, "Y": 0, "Sc": 0, "Ta": 0, "Ti": 0, "nitrogen": 12}, "nominal_atomic_percent": {"Al": 21.77, "Si": 16.43, "O": 54.39, "N": 7.42}, "method": "One small cell of this glass, which a learned potential quenched from the melt. r²SCAN in the DFT code relaxed the atoms without spin, in a cell whose volume the potential had set, and HSE06 was run on the result. A gap lies between a cell's highest filled and lowest empty levels at Γ, so tail and defect states count. The formation energy is from the elements' crystals and O₂ and N₂ molecules, with no correction. The quench is many orders of magnitude faster than any real melt's, and the glass has no hydrogen or pores, so a deposited film may be denser or lighter. This composition may crystallise, unmix or lose nitrogen when it is really melted.", "check_against_measurements": "None of these values has been checked against measurements.", "atoms_in_the_cell": {"Al": 18, "N": 6, "O": 44, "Si": 13}, "shows_crystalline_order": false, "formation_energy_ev_per_atom": -2.751, "r2scan_gap_ev": 3.3, "hse06_gap_ev": 4.252, "relaxation": {"converged": true, "steps": 9, "energy_change_ev": -0.114, "largest_force_left_ev_per_angstrom": 0.02}, "structure_from_the_learned_potential": {"cubic_cell_side_angstrom": 10.026, "positions_angstrom": {"Al": [[5.688, 0.718, 4.517], [9.655, 7.935, 9.216], [0.083, 5.139, 9.407], [1.94, 4.632, 6.893], [2.713, 6.514, 4.467], [3.647, 1.74, 7.091], [0.441, 4.345, 4.124], [5.099, 6.028, 1.501], [5.382, 2.089, 9.338], [8.337, 9.238, 1.927], [9.141, 3.247, 7.786], [5.519, 7.741, 4.285], [9.996, 1.048, 4.298], [2.338, 7.951, 7.29], [4.202, 6.281, 8.642], [2.069, 7.149, 1.203], [7.938, 9.509, 5.82], [2.909, 9.899, 5.01]], "N": [[1.716, 0.514, 3.843], [7.659, 3.486, 6.725], [8.345, 4.117, 9.406], [5.896, 5.424, 8.183], [7.144, 1.492, 9.547], [7.477, 1.163, 4.958]], "O": [[4.234, 9.363, 0.826], [4.287, 0.89, 5.658], [5.18, 2.804, 7.751], [5.242, 1.937, 3.24], [9.797, 0.157, 5.82], [2.624, 8.085, 5.526], [0.751, 8.765, 7.981], [8.102, 9.571, 7.621], [9.551, 2.824, 4.771], [1.72, 1.451, 1.257], [4.828, 2.92, 0.729], [1.182, 4.028, 0.181], [0.796, 6.758, 9.967], [5.254, 4.375, 5.737], [9.446, 2.244, 0.871], [6.655, 9.754, 2.043], [8.476, 7.667, 2.615], [5.356, 7.521, 2.41], [9.601, 0.259, 2.634], [3.786, 8.19, 8.39], [7.07, 3.869, 4.167], [8.555, 6.568, 8.899], [2.328, 6.578, 2.796], [8.682, 7.978, 5.24], [0.97, 3.534, 2.715], [4.479, 9.411, 3.593], [9.341, 5.621, 4.069], [2.67, 3.126, 7.048], [1.557, 8.849, 1.398], [2.722, 6.141, 7.588], [7.164, 3.123, 1.703], [6.123, 9.035, 9.151], [5.208, 4.645, 2.741], [6.566, 5.915, 0.619], [2.193, 0.385, 6.812], [6.829, 6.397, 4.29], [6.252, 9.002, 5.235], [9.989, 1.658, 7.947], [8.64, 9.167, 0.085], [1.75, 5.123, 5.157], [0.337, 4.591, 7.685], [4.484, 6.337, 4.581], [4.208, 0.815, 8.698], [3.735, 6.385, 0.379]], "Si": [[0.581, 0.347, 7.221], [5.182, 9.132, 2.114], [6.063, 4.049, 7.111], [7.504, 9.927, 9.059], [8.008, 2.724, 0.388], [7.838, 2.805, 5.147], [1.315, 0.185, 2.239], [4.556, 9.353, 9.256], [8.454, 6.936, 4.057], [7.275, 5.549, 9.26], [5.844, 5.001, 4.351], [0.887, 2.877, 1.259], [5.605, 3.032, 2.156]]}}, "structure_relaxed_by_dft": {"cubic_cell_side_angstrom": 10.026, "positions_angstrom": {"Al": [[5.725, 0.74, 4.531], [9.628, 7.92, 9.241], [0.064, 5.13, 9.417], [1.936, 4.64, 6.9], [2.735, 6.492, 4.47], [3.614, 1.708, 7.088], [0.465, 4.335, 4.12], [5.094, 6.035, 1.512], [5.355, 2.115, 9.348], [8.317, 9.252, 1.931], [9.131, 3.244, 7.796], [5.567, 7.701, 4.302], [10.02, 1.047, 4.299], [2.355, 8.135, 7.248], [4.185, 6.297, 8.625], [2.059, 7.131, 1.217], [7.959, 9.517, 5.797], [3.012, 9.862, 4.836]], "N": [[1.718, 0.52, 3.822], [7.655, 3.468, 6.729], [8.339, 4.114, 9.415], [5.883, 5.406, 8.194], [7.121, 1.509, 9.552], [7.511, 1.167, 4.933]], "O": [[4.232, 9.366, 0.828], [4.276, 0.875, 5.655], [5.16, 2.809, 7.745], [5.234, 1.949, 3.264], [9.833, 0.165, 5.831], [2.667, 8.1, 5.478], [0.685, 8.751, 8.001], [8.069, 9.587, 7.605], [9.572, 2.835, 4.807], [1.685, 1.429, 1.224], [4.784, 2.922, 0.744], [1.16, 4.02, 0.193], [0.767, 6.743, 10.0], [5.266, 4.348, 5.721], [9.412, 2.26, 0.933], [6.634, 9.777, 2.065], [8.462, 7.668, 2.576], [5.361, 7.536, 2.422], [9.599, 0.255, 2.633], [3.796, 8.216, 8.392], [7.104, 3.862, 4.165], [8.537, 6.563, 8.908], [2.375, 6.559, 2.795], [8.691, 7.997, 5.189], [0.998, 3.495, 2.732], [4.436, 9.432, 3.575], [9.401, 5.643, 4.009], [2.615, 3.089, 7.029], [1.557, 8.826, 1.419], [2.719, 6.184, 7.563], [7.125, 3.136, 1.695], [6.129, 9.04, 9.159], [5.203, 4.641, 2.754], [6.57, 5.918, 0.639], [2.211, 0.258, 6.945], [6.861, 6.38, 4.281], [6.247, 9.017, 5.205], [10.002, 1.659, 7.96], [8.618, 9.182, 0.084], [1.769, 5.114, 5.164], [0.331, 4.589, 7.697], [4.511, 6.322, 4.591], [4.214, 0.827, 8.715], [3.738, 6.394, 0.369]], "Si": [[0.566, 0.337, 7.251], [5.166, 9.139, 2.123], [6.064, 4.042, 7.102], [7.501, 9.952, 9.051], [7.992, 2.733, 0.406], [7.872, 2.805, 5.148], [1.294, 0.18, 2.225], [4.563, 9.369, 9.264], [8.489, 6.935, 4.017], [7.263, 5.543, 9.272], [5.874, 4.988, 4.345], [0.879, 2.859, 1.267], [5.579, 3.028, 2.162]]}}, "run_times": ["a learned potential's quench at 7 K/ps in LAMMPS, 4 melts to a run, 4 runs (401 to 403 atoms): 4,603 to 5,220 s each on 4 vCPUs (AMD EPYC).", "a learned potential's quench of 6 small cells in LAMMPS (81 atoms): 275 s on 4 vCPUs (AMD EPYC).", "r²SCAN relaxation, 6 runs (76 to 84 atoms): 13 to 25 s each on 16 vCPUs (AMD EPYC).", "r²SCAN single point, 6 runs (76 to 84 atoms): 5 to 8 s each on 16 vCPUs (AMD EPYC).", "HSE06 single point, 6 runs (76 to 84 atoms): 10 to 19 s each on 16 vCPUs (AMD EPYC, Intel Xeon)."]}